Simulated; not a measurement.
{"property": "local vibrational modes of a defect", "host": "polar orthorhombic HfO₂", "formula": "HfO2", "defect": "Zr on a site of Hf paired with an interstitial H", "symbol": "Zr_Hf–H_i", "charge": "+1", "space_group_of_the_host": "Pca2_1", "series": ["Local modes of an interstitial H paired with another defect, in polar orthorhombic HfO₂", "Local modes of Zr_Hf–H_i in polar orthorhombic HfO₂, by charge", "Local modes of Zr_Hf–H_i(+1) across hosts"], "method": "Every value is calculated by DFT, and not measured, in the plane-wave PAW program VASP 6.6.1, and is in the meta-GGA r²SCAN unless it's under another method's name. The cell has 96 sites, on the lattice of r²SCAN in our DFT code, with one mean-value k-point, a cutoff of 500 eV and the PAW files H_GW, Hf_sv_GW, O_GW_new and Zr_sv_GW. Its charge has a uniform background, and its forces no correction for that. Each run began with a rough one in PBEsol, from neutral atoms, whose mismatch in charge can set off a BRMIX warning there. The form and spin that it starts from were the lowest at this charge in HSE06, in a search of many sites, shapes and spins in our DFT code, on an earlier build, in which this charge is stable for some Fermi levels. That leaves out states whose carrier spreads into the host's bands. Such a search misses a lower form in about 4% of cases. r²SCAN relaxed that start, and moved the light atom (H#1) by ±0.02 Å along three axes. The other force constants began as the perfect supercell's in r²SCAN, with guessed springs for new bonds. Those that a local mode needs were then calculated, by further moves along it, until at least 95% of it lay along calculated moves. That analysis is by our own code. To compare methods, the screened hybrid HSE06 and the GGAs PBEsol and RPBE were each set to relax the defect in that cell, and to move it there along the highest of those modes, up to three (only the highest of a degenerate set), allowing for a small change in their shape. All keep that one lattice. Each method's own would change its values. A stretch's anharmonic levels solve Schrödinger's equation on r²SCAN's curve along that mode alone. That leaves out its coupling to bends, rotation and the neighbours' own motion, which matters most for H between two atoms or in a strong hydrogen bond. There is no dispersion term, spin–orbit coupling, temperature or zero-point expansion of the lattice.", "lab_check": "For modes of H, r²SCAN passed a check against 43 measured lines, mostly stretches, in Si, Ge, III–V and II–VI compounds and oxides. Taking the anharmonic fundamental where one is given, it was 3.3% off on average and 12% at worst, and its changes between defects in one host were 15% off, with the right sign in all 61 that were over 3%. Ten of those stretches have only a harmonic value, which was 5% too high on average. With the same anharmonic shifts, HSE06 was about 4% off (mostly too high), PBEsol 6% (mostly too low) and RPBE 3%. Over both H and heavier atoms, 45 isotope shifts were 4.6% off. Most of the measured lines were read in abstracts, reviews and tables, and no mode in a gap of the host's bands was among them.", "known_error": "In 95 defects in oxides, nitrides and other crystals with wide gaps, a cell of about twice this size changed local modes by 0.5% on average and 2.6% at most, but for one that relaxed otherwise. A 2×2×2 k-mesh changed those of about 120 defects by 0.2% on average and 3% at most. Harder PAW files at 950 eV changed 115 defects' modes by 0.5% on average and 7% at most. Moving every atom changed three defects' by at most 0.2%. A mode near a band's edge can count as local in one cell and not in another, and one can be missed if it's weakly localised, above all in a gap, or if it lies mostly on a displaced neighbour. Under 1,000 cm⁻¹ HSE06's values, which come from its forces, are now and then rough. ", "definitions": "A local mode here lies outside the perfect crystal's phonon bands (over 1% above their top, or in a gap and 2.5% clear of them), and has at least 30% of its kinetic energy on the light atoms and their neighbours. The defect's other atoms may have modes of their own, which are given apart, and only where they were calculated and lie over 2% above the bands. The point group is that of the atoms within about 3 Å of the defect, to 0.05 Å. Modes that it makes degenerate are given as one, at their mean, since the cell's shape and its k-points can split them, and can lower the point group too. Wavenumbers are harmonic unless they're called anharmonic, and are for each element's commonest isotope. Whether a mode shows in infrared absorption or Raman scattering isn't calculated. A light atom's force constants and own wavenumbers are with every other atom held, along its three principal axes, and aren't lines of a spectrum. Its quartiles are those of the wavenumbers among which its kinetic energy along that axis is shared once all atoms move. Inside the host's bands these are rough, since they rest mostly on the perfect crystal's force constants, and are no sharp lines. A small v is a vacancy.", "structure_in_r²SCAN": {"shape": "One H lies between the sites, with 1 O at 0.97 Å. One Zr lies on a 7-fold site of Hf, with 7 O at 2.03 to 2.34 Å and 1 H at 2.42 Å. Those two atoms are 2.42 Å apart.", "point_group": "C1", "atoms_Å": {"H#1": "0.000 0.000 0.000", "O#2": "-0.737 0.557 -0.308", "Zr#3": "-0.284 -0.457 -2.365", "Hf#4": "0.104 2.434 0.331", "O#5": "1.074 -1.347 -0.966"}, "largest_force_left_eV/Å": 0.008}, "electrons_in_r²SCAN": {"net_spin_μB": 0, "least_gap_within_one_spin_at_the_k_point_eV": 4.99, "energies_of_other_net_spins_above_it_unrelaxed_eV": {"2 μB": 5.02}}, "top_of_the_host's_phonon_bands_in_r²SCAN": "786 cm⁻¹, from the force constants of a perfect cell of 144 sites. Those lack the long-range field of the longest longitudinal optical waves, which may lie higher, or in a gap. Without that field a gap among the optical bands can also close, and a mode in it then isn't listed.", "local_modes": [{"r²SCAN_wavenumber_cm⁻¹": 3567, "degeneracy": 1, "lies": "353% above the host's phonon bands", "motion": "It mainly stretches O#2–H#1.", "shares_of_its_kinetic_energy": {"H#1": 0.94, "O#2": 0.06}, "moves_for_a_longest_of_1": {"H#1": "0.75 -0.57 0.34", "O#2": "-0.05 0.04 -0.02"}, "changes_of_bonds_with_those_moves": {"H#1–O#2": 1.06, "H#1–Zr#3": 0.31, "H#1–Hf#4": 0.49}, "isotopes_in_r²SCAN": [{"change": "D in place of H at H#1", "wavenumber_cm⁻¹": 2593, "shift_cm⁻¹": -973.3, "ratio_of_H's_to_D's": 1.375}, {"change": "¹⁸O in place of ¹⁶O at O#2", "wavenumber_cm⁻¹": 3555, "shift_cm⁻¹": -11.1}], "anharmonic_in_r²SCAN": {"fundamental_cm⁻¹": 3380, "change_from_the_harmonic_%": -5.2, "first_overtone_cm⁻¹": 6563, "fundamental_with_D_cm⁻¹": 2496, "ratio_of_H's_to_D's": 1.354, "change_in_O#2–H#1_in_Å_and_energy_in_eV": ["-0.254 2.908", "-0.127 0.495", "0.000 0.000", "0.127 0.267", "0.254 0.809", "0.381 1.397", "0.508 1.928"]}, "by_method_cm⁻¹": {"r²SCAN": 3567, "HSE06": 3642, "PBEsol": 3353, "RPBE": 3474}, "methods'_range_as_%_of_their_mean": 8.2}, {"r²SCAN_wavenumber_cm⁻¹": 971, "degeneracy": 1, "lies": "24% above the host's phonon bands", "motion": "H#1 moves across its bond to O#2: a bend, or wag.", "shares_of_its_kinetic_energy": {"H#1": 0.91, "O#2": 0.05}, "moves_for_a_longest_of_1": {"H#1": "-0.46 -0.81 -0.37", "O#2": "0.03 0.05 0.01"}, "changes_of_bonds_with_those_moves": {"H#1–Zr#3": -0.57, "H#1–Hf#4": 0.87}, "isotopes_in_r²SCAN": [{"change": "D in place of H at H#1", "no_value": "It then mixes with other modes, or no longer counts as local."}, {"change": "¹⁸O in place of ¹⁶O at O#2", "wavenumber_cm⁻¹": 969, "shift_cm⁻¹": -2.7}], "by_method_cm⁻¹": {"r²SCAN": 971, "HSE06": 979, "PBEsol": 933, "RPBE": 943}, "methods'_range_as_%_of_their_mean": 4.9}, {"r²SCAN_wavenumber_cm⁻¹": 823, "degeneracy": 1, "lies": "5% above the host's phonon bands, but so near them that the longest longitudinal optical waves, which the cell lacks, may reach it", "motion": "H#1 moves across its bond to O#2: a bend, or wag.", "shares_of_its_kinetic_energy": {"H#1": 0.81, "O#2": 0.05}, "moves_for_a_longest_of_1": {"H#1": "-0.47 -0.12 0.88", "O#2": "0.05 0.01 -0.04"}, "changes_of_bonds_with_those_moves": {"H#1–Zr#3": 0.79}, "isotopes_in_r²SCAN": [{"change": "D in place of H at H#1", "no_value": "It then mixes with other modes, or no longer counts as local."}, {"change": "¹⁸O in place of ¹⁶O at O#2", "wavenumber_cm⁻¹": 821, "shift_cm⁻¹": -2.1}], "by_method_cm⁻¹": {"r²SCAN": 823, "HSE06": 837, "PBEsol": 808, "RPBE": 796}, "methods'_range_as_%_of_their_mean": 5.0}], "light_atoms_in_r²SCAN": [{"atom": "H#1", "neighbours_Å": {"O#2": 0.974, "Zr#3": 2.425, "Hf#4": 2.458}, "nearest_N_O_or_F_that_it_faces": "O#5, at 1.98 Å from it and 2.71 Å from O#2, with an angle of 130° at the H", "principal_axes": [{"axis": "-0.75 0.57 -0.34", "force_constant_eV/Å²": 44.5, "own_wavenumber_cm⁻¹": 3466, "quartiles_cm⁻¹": [3570, 3570, 3570]}, {"axis": "0.45 0.81 0.37", "force_constant_eV/Å²": 3.3, "own_wavenumber_cm⁻¹": 944, "quartiles_cm⁻¹": [970, 970, 970]}, {"axis": "0.49 0.13 -0.86", "force_constant_eV/Å²": 2.28, "own_wavenumber_cm⁻¹": 785, "quartiles_cm⁻¹": [820, 820, 820]}], "harmonic_zero_point_energy_saved_by_D_meV": 92}], "bonds_by_method_Å": {"H#1–O#2": {"r²SCAN": 0.974, "HSE06": 0.97, "PBEsol": 0.992, "RPBE": 0.98}, "H#1···O#5": {"r²SCAN": 1.975, "HSE06": 1.977, "PBEsol": 1.921, "RPBE": 1.953}}, "host_crystal": {"primitive_cell_Å": ["0.0000 5.0301 0.0000", "0.0000 0.0000 5.0588", "5.2461 0.0000 0.0000"], "supercell_matrices": {"96 sites": [[0, 0, 2], [1, 2, 0], [-2, 0, 1]]}}, "run_times": ["r²SCAN relaxation, force constants and local modes, in VASP, in the small cell (97 atoms): 3,158 s on 16 vCPUs (AMD EPYC).", "HSE06 relaxation and displacements, in VASP, in the small cell (97 atoms): 8,235 s on 32 vCPUs (AMD EPYC).", "PBEsol relaxation and displacements, in VASP, in the small cell (97 atoms): 1,439 s on 16 vCPUs (AMD EPYC).", "RPBE relaxation and displacements, in VASP, in the small cell (97 atoms): 705 s on 16 vCPUs (AMD EPYC).", "r²SCAN single point at another spin, in VASP, in the small cell (97 atoms): 419 s on 32 vCPUs (AMD EPYC)."]}